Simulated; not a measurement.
{"material": "Pm-3m SrMg(111) on P-3m1 La₂O₃(0001)", "family": "metals on semiconductors and insulators", "design": {"substrate": "La2O3", "film": "SrMg", "fit": 1}, "method": "One abrupt interface between two stoichiometric slabs in vacuum, at 0 K, with the film strained to the substrate. Indices are on the axes of each space group's standard setting. Each crystal was relaxed beforehand in r²SCAN+rVV10 in VASP. The learned potential PET-MAD ranked its faces and endings, and with D3 chose the arrangement, and but for magnetic metals and some other magnets set the film's thinning and inner displacements and each slab's far face, which DFT holds as they are. r²SCAN+rVV10 in our DFT code (PAW, 480 eV, dipole correction) relaxed up to 6 Å on each side of the interface, and the same atoms of each slab alone, for up to three pairs of endings. The values are those of the pair with the highest work of separation less the cost of its two cuts, which is the potential's less what the bare slabs gain in DFT. Band edges are those of the unstrained bulk crystals in HSE06, plus any spin–orbit shift from r²SCAN in VASP, lined up by the atoms' potentials in each slab's middle, and followed to the interface along any field there.", "check_against_measurements": {"summary": "The barriers were compared with published measurements on 249 pairs, whatever face was measured and with a pair's two barriers related by its measured gap, and were 0.45 eV off for electrons and 0.53 for holes (root mean square), with the largest misses on wide gaps. Their differences between two substrates under one metal beat predicting none, though for electrons only narrowly without the gaps of over 5 eV, but those between two metals on one substrate didn't: they were 0.44 eV off against 0.38, though 70% of those measured at 0.2 eV or more had the right sign. The works were compared with those of 62 pairs, mostly from liquid drops on ceramics or glass and then raised by 28% (the median by which the solid metals' calculated surface energies exceed their liquids' measured surface tensions), and were 0.76 J/m² too high on average, most of all on nitrides, SiC and diamond, and their differences were worse than predicting none (1.04 against 0.54 J/m²). The dipole is unchecked. Where two metals' barriers were calculated to differ by 0.65 eV or more, the measured difference was typically a third of that, so a ranking of metals is the calculation's, and may not hold in real contacts. The 25 electron barriers that were calculated at 0.6 eV or less, with 1.5 eV or more for holes, were 0.5 eV too low on average. About a fifth of the library was added after this comparison: most of its magnets, ordered alloys and semimetals, every crystal of over 24 atoms, and those with Pr, Nd or a noble gas. Eleven electron barriers with those metals, seven of them Cr's, were then 0.77 eV off, or 0.43 without Cr on BN, which was 2.2 eV too low. Three more were stopped unfinished.", "properties": {"electron barrier": {"bar": "missed, with an error in a change of substrate of 0.63 eV, against a bar of 0.40 and 1.31 for predicting no change", "least_change_taken_as_resolved": "0.65 eV"}, "hole barrier": {"bar": "missed, with an error in a change of substrate of 0.80 eV, against a bar of 0.40 and 1.71 for predicting no change", "least_change_taken_as_resolved": "0.8 eV"}}, "failed": {"a barrier's change between two metals on one substrate": "an error of 0.44 eV, against a bar of 0.40 and 0.38 for predicting no change", "work of separation": "an error in a change of 1.04 J/m², against a bar of 0.45 and 0.54 for predicting no change"}}, "known_limit": "Against measurements of liquid metals on crystals with a gap, this method's works of separation did worse than predicting no change. They are those of ideal, clean faces, and can be many times the measured ones, above all on diamond, SiC and nitrides.", "warnings": ["Nothing tests how far the two crystals would react in time, or whether this interface could be grown. Other faces, endings or oxygen contents can give very different values."], "caution": "Some of these results are doubtful; see the notes after them.", "substrate": {"formula": "La2O3", "space_group": "P-3m1", "lattice_lengths_A": [3.924, 3.924, 6.077], "face": "(0001)", "cells_in_the_ending": 1, "outer_planes_before_relaxing": "O, La at 0.7 Å, O at 2.1 Å", "on_the_relaxed_bare_face": "each element's outermost atom lies at a depth of 0.0 Å for O and 0.6 Å for La", "hse06_gap_eV": 5.27, "r2scan_rvv10_gap_without_spin_orbit_coupling_eV": 4.18, "spin_orbit_coupling_included": true, "bare_ionisation_energy_eV": 6.37, "bare_electron_affinity_eV": 1.09}, "film": {"formula": "SrMg", "space_group": "Pm-3m", "lattice_lengths_A": [4.179, 4.179, 4.179], "face": "(111)", "cells_in_the_ending": 1, "outer_planes_before_relaxing": "Mg, Sr at 1.2 Å, Mg at 2.4 Å", "on_the_relaxed_bare_face": "each element's outermost atom lies at a depth of 0.0 Å for Mg and 0.7 Å for Sr", "note": "The lattice lengths are the unstrained crystal's, and the bare levels the strained film's.", "bare_work_function_eV": 3.03}, "fit": "3 cells of SrMg(111) on 7 of La₂O₃(0001), with [1-21] along [5-4-10], in 93.3 Å² and 135 atoms; the film is strained by +1.4% and +1.4% in the plane and −0.4% along its normal", "values": {"electron_barrier_eV": 0.95, "hole_barrier_eV": 4.33, "work_of_separation_J_per_m2": 0.96, "shortest_distance_across_A": 2.03, "interface_dipole_eV": 0.99}, "standard_errors": {}, "definitions": {"electron_barrier_eV": "The substrate's conduction edge less the Fermi level.", "hole_barrier_eV": "The Fermi level less the substrate's valence edge.", "work_of_separation_J_per_m2": "The energy to part the interface into two relaxed slabs, with the film still strained.", "shortest_distance_across_A": "The shortest distance between an atom of the substrate and one of the film.", "interface_dipole_eV": "How far joining raises the film's levels against the substrate's, from where a common vacuum level puts them."}, "search": ["the learned potential PET-MAD, with D3's dispersion, relaxed 32 placings of 2 pairs of endings, and has a work of separation of 1.15 J/m² for this one", "La₂O₃ ends, before relaxing and in one cell of its face, in O, La at 0.7 Å, O at 2.1 Å", "SrMg ends, before relaxing and in one cell of its face, in Mg, Sr at 1.2 Å, Mg at 2.4 Å"], "other_endings": ["in the same DFT with SrMg ending in Sr, Mg at 1.2 Å, Sr at 2.4 Å, which ranks 0.40 J/m² behind: electron barrier 1.11 eV, hole barrier 4.16 eV, dipole +0.31 eV and work of separation 0.55 J/m², with a bare work function of 2.51 eV for SrMg and Sr–O nearest across (its joined cell's furthest atom, of O, moved 1.10 Å)"], "bonding": "shortest distance across 2.03 Å (Mg–O, the film's atom first); contacts within 1.17 times their covalent radii and 0.7 Å of both atoms' shortest: Mg–O 3.2 per nm² at 2.03 Å, Sr–O 3.2 per nm² at 2.48–2.49 Å", "structure": {"cell_A": [[-1.962, 10.195, 0.0], [-7.848, -6.797, 0.0], [0.0, 0.0, 43.2]], "symbols": "O La O La O O La O La O O La O La O O La O La O O La O La O O La O La O O La O La O O La O La O O La O La O O La O La O O La O La O O La O La O O La O La O O La O La O O La O La O O La O La O O La O La O O La O La O O La O La O O La O La O O La O La O Sr Mg Sr Mg Sr Mg Sr Mg Sr Mg Sr Mg Sr Mg Sr Mg Sr Mg Sr Mg Sr Mg Sr Mg Sr Mg Sr Mg Sr Mg", "substrate_atoms": 105, "positions_from_the_learned_potential_A": [[-5.89, -1.14, 7.05], [-3.93, -2.27, 7.67], [-5.88, -3.39, 9.21], [-5.89, -1.13, 10.7], [-3.92, -2.26, 11.38], [-5.89, -1.13, 13.14], [-3.92, -2.27, 13.8], [-5.89, -3.4, 15.29], [-5.89, -1.13, 16.78], [-3.92, -2.27, 17.44], [-5.92, -1.15, 19.21], [-3.97, -2.26, 19.86], [-5.91, -3.4, 21.54], [-5.9, -1.09, 22.9], [-3.91, -2.27, 23.67], [-7.85, 2.26, 7.05], [-5.89, 1.13, 7.67], [-7.85, 0.01, 9.21], [-7.85, 2.26, 10.7], [-5.88, 1.13, 11.38], [-7.85, 2.27, 13.14], [-5.89, 1.13, 13.8], [-7.85, 0.0, 15.29], [-7.85, 2.27, 16.78], [-5.89, 1.13, 17.44], [-7.82, 2.24, 19.21], [-5.88, 1.1, 19.85], [-7.85, 0.0, 21.59], [-7.88, 2.24, 22.91], [-5.84, 1.19, 23.8], [-3.93, 2.26, 7.05], [-1.96, 1.13, 7.67], [-3.92, 0.01, 9.21], [-3.93, 2.26, 10.7], [-1.96, 1.13, 11.38], [-3.92, 2.27, 13.14], [-1.96, 1.13, 13.8], [-3.92, 0.0, 15.29], [-3.92, 2.27, 16.78], [-1.96, 1.13, 17.44], [-3.9, 2.27, 19.33], [-1.96, 1.13, 19.91], [-4.24, -0.13, 21.43], [-3.97, 2.27, 22.81], [-1.96, 1.13, 22.53], [-5.89, 5.66, 7.05], [-3.93, 4.53, 7.67], [-5.88, 3.4, 9.21], [-5.89, 5.66, 10.7], [-3.92, 4.53, 11.38], [-5.89, 5.66, 13.14], [-3.92, 4.53, 13.8], [-5.89, 3.4, 15.29], [-5.89, 5.66, 16.78], [-3.92, 4.53, 17.44], [-5.89, 5.66, 19.28], [-3.89, 4.57, 19.86], [-5.87, 3.39, 21.54], [-5.89, 5.66, 22.9], [-3.93, 4.52, 23.67], [-7.85, -4.53, 7.05], [-7.85, 4.53, 7.67], [-7.85, -6.79, 9.21], [-7.85, -4.53, 10.7], [-7.85, 4.53, 11.38], [-7.85, -4.53, 13.14], [-7.85, 4.53, 13.8], [0.0, 0.0, 15.29], [-7.85, -4.53, 16.78], [-7.85, 4.53, 17.44], [-7.85, -4.55, 19.33], [-7.83, 4.48, 19.86], [-9.54, 3.19, 21.44], [-7.82, -4.5, 22.81], [-7.85, 4.55, 23.67], [-1.96, 5.66, 7.05], [-7.85, -2.27, 7.67], [-1.96, 3.4, 9.21], [-1.96, 5.66, 10.7], [-7.85, -2.26, 11.38], [-1.96, 5.66, 13.14], [-7.85, -2.27, 13.8], [-1.96, 3.4, 15.29], [-1.96, 5.66, 16.78], [-7.85, -2.27, 17.44], [-1.96, 5.7, 19.21], [-7.88, -2.26, 19.85], [-1.91, 3.73, 21.43], [-1.92, 5.65, 22.91], [-7.82, -2.34, 23.8], [-1.96, -1.14, 7.05], [-1.96, 7.92, 7.67], [-3.92, 6.8, 9.21], [-1.96, -1.13, 10.7], [-1.96, 7.93, 11.38], [-1.96, -1.13, 13.14], [-1.96, 7.93, 13.8], [-3.92, 6.8, 15.29], [-1.96, -1.13, 16.78], [-1.96, 7.93, 17.44], [-1.98, -1.12, 19.32], [-1.94, 7.95, 19.85], [-3.92, 6.82, 21.54], [-1.95, -1.17, 22.81], [-2.04, 7.94, 23.8], [-4.58, -1.14, 36.15], [-7.85, -0.01, 34.84], [-7.2, -3.41, 33.8], [-4.58, -1.14, 32.63], [-7.85, -0.0, 31.36], [-7.15, -3.18, 30.0], [-4.34, -1.14, 28.94], [-7.84, -0.0, 28.27], [-7.67, -2.66, 26.2], [-3.96, -2.13, 25.66], [-8.51, 3.39, 36.15], [-1.97, 1.12, 34.84], [-3.27, 7.92, 33.8], [-8.51, 3.39, 32.63], [-1.97, 1.13, 31.36], [-3.1, 7.78, 30.0], [-8.62, 3.6, 28.94], [-1.96, 1.12, 26.36], [-2.38, 7.96, 26.2], [-7.95, 4.43, 25.66], [-2.62, 4.52, 36.15], [-5.89, 5.65, 34.84], [-5.24, 2.26, 33.8], [-2.62, 4.52, 32.63], [-5.89, 5.66, 31.36], [-5.44, 2.19, 29.99], [-2.74, 4.33, 28.94], [-5.88, 5.66, 27.58], [-5.63, 1.47, 26.2], [-3.78, 4.48, 25.66]], "relaxed_positions_A": [[-5.89, -1.14, 7.05], [-3.93, -2.27, 7.67], [-5.88, -3.39, 9.21], [-5.89, -1.13, 10.7], [-3.92, -2.26, 11.38], [-5.89, -1.13, 13.14], [-3.92, -2.27, 13.8], [-5.89, -3.4, 15.29], [-5.89, -1.13, 16.78], [-3.92, -2.27, 17.44], [-5.91, -1.14, 19.18], [-3.98, -2.26, 19.91], [-5.92, -3.38, 21.46], [-5.9, -1.09, 22.94], [-3.9, -2.26, 23.57], [-7.85, 2.26, 7.05], [-5.89, 1.13, 7.67], [-7.85, 0.01, 9.21], [-7.85, 2.26, 10.7], [-5.88, 1.13, 11.38], [-7.85, 2.27, 13.14], [-5.89, 1.13, 13.8], [-7.85, 0.0, 15.29], [-7.85, 2.27, 16.78], [-5.89, 1.13, 17.44], [-7.82, 2.24, 19.18], [-5.88, 1.11, 19.88], [-7.84, -0.0, 21.52], [-7.88, 2.22, 22.95], [-5.85, 1.18, 23.75], [-3.93, 2.26, 7.05], [-1.96, 1.13, 7.67], [-3.92, 0.01, 9.21], [-3.93, 2.26, 10.7], [-1.96, 1.13, 11.38], [-3.92, 2.27, 13.14], [-1.96, 1.13, 13.8], [-3.92, 0.0, 15.29], [-3.92, 2.27, 16.78], [-1.96, 1.13, 17.44], [-3.9, 2.28, 19.3], [-1.96, 1.13, 19.93], [-4.26, -0.12, 21.38], [-3.97, 2.25, 22.83], [-1.96, 1.13, 22.47], [-5.89, 5.66, 7.05], [-3.93, 4.53, 7.67], [-5.88, 3.4, 9.21], [-5.89, 5.66, 10.7], [-3.92, 4.53, 11.38], [-5.89, 5.66, 13.14], [-3.92, 4.53, 13.8], [-5.89, 3.4, 15.29], [-5.89, 5.66, 16.78], [-3.92, 4.53, 17.44], [-5.89, 5.66, 19.26], [-3.89, 4.58, 19.91], [-5.88, 3.36, 21.47], [-5.88, 5.66, 23.01], [-3.91, 4.5, 23.58], [-7.85, -4.53, 7.05], [-7.85, 4.53, 7.67], [-7.85, -6.79, 9.21], [-7.85, -4.53, 10.7], [-7.85, 4.53, 11.38], [-7.85, -4.53, 13.14], [-7.85, 4.53, 13.8], [0.0, 0.0, 15.29], [-7.85, -4.53, 16.78], [-7.85, 4.53, 17.44], [-7.85, -4.56, 19.3], [-7.82, 4.48, 19.91], [-9.54, 3.17, 21.38], [-7.84, -4.49, 22.83], [-7.88, 4.54, 23.58], [-1.96, 5.66, 7.05], [-7.85, -2.27, 7.67], [-1.96, 3.4, 9.21], [-1.96, 5.66, 10.7], [-7.85, -2.26, 11.38], [-1.96, 5.66, 13.14], [-7.85, -2.27, 13.8], [-1.96, 3.4, 15.29], [-1.96, 5.66, 16.78], [-7.85, -2.27, 17.44], [-1.96, 5.7, 19.18], [-7.87, -2.26, 19.88], [-1.9, 3.74, 21.38], [-1.91, 5.65, 22.94], [-7.82, -2.32, 23.75], [-1.96, -1.14, 7.05], [-1.96, 7.92, 7.67], [-3.92, 6.8, 9.21], [-1.96, -1.13, 10.7], [-1.96, 7.93, 11.38], [-1.96, -1.13, 13.14], [-1.96, 7.93, 13.8], [-3.92, 6.8, 15.29], [-1.96, -1.13, 16.78], [-1.96, 7.93, 17.44], [-1.99, -1.12, 19.3], [-1.95, 7.95, 19.88], [-3.9, 6.81, 21.46], [-1.93, -1.16, 22.82], [-2.03, 7.93, 23.74], [-4.59, -1.13, 36.08], [-7.86, -0.0, 34.77], [-7.2, -3.4, 33.72], [-4.59, -1.13, 32.56], [-7.86, 0.01, 31.28], [-7.16, -3.19, 30.0], [-4.39, -1.15, 28.88], [-7.86, 0.01, 28.17], [-7.65, -2.69, 26.19], [-3.96, -2.04, 25.59], [-8.51, 3.4, 36.08], [-1.97, 1.13, 34.77], [-3.28, 7.93, 33.72], [-8.51, 3.4, 32.56], [-1.97, 1.14, 31.28], [-3.12, 7.8, 29.99], [-8.59, 3.58, 28.88], [-1.95, 1.14, 26.33], [-2.44, 7.98, 26.19], [-8.02, 4.37, 25.6], [-2.63, 4.53, 36.08], [-5.9, 5.66, 34.77], [-5.24, 2.27, 33.72], [-2.63, 4.53, 32.56], [-5.89, 5.67, 31.28], [-5.41, 2.2, 29.99], [-2.74, 4.39, 28.88], [-5.89, 5.63, 27.44], [-5.6, 1.52, 26.2], [-3.7, 4.45, 25.6]], "largest_force_eV_per_A": 0.034}, "notes_on_the_results": {"warnings": ["The joined cell has rearranged, moving an atom of Mg in SrMg by 1.4 Å, and another search could end elsewhere.", "Alone, the slab of SrMg has rearranged, moving an atom of Mg by 1.6 Å. Its bare levels are that slab's, and the work is measured against it."]}, "run_times": ["structure search with the learned potential PET-MAD and D3 (135 atoms): 259 s on 16 vCPUs (AMD EPYC).", "r²SCAN+rVV10 potentials and edges of a bulk crystal in our DFT code (5 atoms): 6 s on 16 vCPUs (AMD EPYC).", "HSE06 band edges of a bulk crystal in our DFT code (5 atoms): 7 s on 16 vCPUs (AMD EPYC).", "r²SCAN+rVV10 relaxation of a slab in our DFT code, 5 runs (30 to 135 atoms): 28 to 1,138 s each on 16 vCPUs (AMD EPYC, Intel Xeon).", "r²SCAN+rVV10 single point of a slab in our DFT code, 5 runs (30 to 135 atoms): 25 to 444 s each on 16 vCPUs (AMD EPYC)."]}